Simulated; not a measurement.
{"formula": "Cs2KCmI6", "space_group": "Fm-3m", "property": "effective masses", "method": {"name": "r²SCAN+rVV10 without spin–orbit coupling or phonons, as the bare bands' conductivity masses, averaged over each edge's carriers at 300 K", "program": "The DFT code and BoltzTraP2 26.3.1", "known_error": "We have no test on magnets or on bands as narrow as its electrons', whose masses depend strongly on the functional, and whose real carriers often hop as small polarons."}, "notes": ["The distance to the next band is the least at one k-point, among the states within 0.1 eV of the edge.", "A density-of-states mass is that of one band with both spins which would hold as many carriers.", "Spin–orbit coupling splits a degenerate valence top, and in our tests on nine cubic crystals made the holes' density-of-states mass 1.8 times lighter.", "The moments are held in their order, which a real crystal may have lost at 300 K. Another order, even of nearly the same energy, can halve or double a heavy mass.", "Values are capped at 50 mₑ. A heavier mass is only rough, and the interpolation's noise can make it far too light.", "In reality an actinide's 5f bands are much changed by spin–orbit coupling and by correlation, which are left out, so the figures for any edge that is made of them are only a rough guide.", "The remaining notes are on the crystal's structure and ground state.", "Nearly all the compounds of Cm from which the hull is built are copies of like elements' compounds, so a missing competing phase is likelier than usual.", "The gap of a halide in r²SCAN+rVV10 is typically 25 to 35% too narrow, by our tests.", "With spin–orbit coupling a gap in r²SCAN+rVV10 is usually too narrow, so it needn't be nearer the real one than the gap without.", "r²SCAN+rVV10 can choose the wrong magnetic order, or give one to a crystal that really has none."], "caution": "Some of these results are doubtful; see the notes after them.", "values": {"electron_mass_mₑ": "over 50", "electron_density_of_states_mass_mₑ": 16, "effective_density_of_conduction_states_at_300_K_per_cm3": 1.6e+21, "conduction_bottom_at": "Γ", "distance_to_the_next_conduction_band_of_its_spin_eV": 0.09, "distance_to_the_conduction_bottom_of_the_other_spin_eV": 0.71, "hole_mass_mₑ": 1.7, "hole_density_of_states_mass_mₑ": 6.5, "effective_density_of_valence_states_at_300_K_per_cm3": 4.2e+20, "valence_top_at": "Γ", "distance_to_the_next_valence_band_of_its_spin_eV": 0.0, "distance_to_the_valence_top_of_the_other_spin_eV": 0.0}, "structure": {"cell": {"a": 12.618}, "sites": [["Cs", "8c", 0.25, 0.25, 0.25], ["K", "4a", 0, 0, 0], ["Cm", "4b", 0.5, 0.5, 0.5], ["I", "24e", 0.2588, 0, 0]], "relaxed_in": "r²SCAN+rVV10", "starting_structure": "a guess, made by putting other elements into another crystal's structure, with its cell estimated from like compounds, by learned potentials and a fit to DFT's volumes"}, "ground_state": {"method": "r²SCAN+rVV10", "program": "dft", "energy_above_hull_meV_per_atom": 54, "magnetic_order": "ferromagnetic", "kind_of_order_is_decided_in_this_method": false}, "notes_on_the_results": {"notes": ["Electrons, whose edge lies at Γ: 1200 mₑ in all directions. Their density-of-states mass, that of one band with both spins which would hold as many carriers as all their valleys do, is 16.1 mₑ. At the edge's own wavevector, the next band of its spin lies 0.12 eV higher. Among the states within 0.1 eV of the edge, that vertical distance falls to about 0.09 eV. The other spin's edge lies about 0.71 eV higher.", "Three bands of one spin meet at the valence top, to within 5 meV.", "HSE06 puts the conduction bottom in the other spin, so the electrons' masses may differ from these.", "The remaining notes are on the crystal's structure and ground state.", "The magnetic order is undecided, since the lowest states are too close to rank with confidence. The spins lie 8.9 Å or more apart and hardly couple, so they would be paramagnetic at all but the lowest temperatures."]}, "run_times": {"this_property": ["r²SCAN+rVV10 single point with band energies, 6 runs (10 atoms, 108 k-points, spin-polarised): from 43 s (bands at 39 k-points) to 3.1 min (bands at 320 k-points) on 16 vCPUs (Intel Xeon), summing to 9.9 min.", "BoltzTraP2, band interpolation and Boltzmann transport (10 atoms, 20 bands, 247 irreducible k-points): 11 s on 4 vCPUs (Intel Xeon).", "Together these used 2.7 vCPU-hours."]}}